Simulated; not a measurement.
{"reaction": "WOF4 + Al(CH3)2Cl → WOClF3 + Al(CH3)2F", "what": "Exchange of ligands in the gas: F on W changes places with Cl on the Al of Al(CH3)2Cl.", "about": "One reaction of two uncharged molecules in the gas. The first is a precursor for atomic layer or chemical vapour deposition, a fragment of one or the product of its earlier exchanges, and the other a co-reactant, etchant, by-product or radical that it may meet. Such reactions run where doses overlap, and are only analogues of those on a surface. The reaction was listed by rule, so the same pair may react faster in another way, and its molecules may never have been made. Each is taken as a monomer, though some, such as BH3 and many of Al's, dimerise. Formulas show which atoms are joined, and no multiple bonds.", "method": {"program": "PySCF 2.15.1, in Gaussian basis sets with density fitting. Elements beyond Kr have scalar-relativistic core potentials, and lighter ones no relativity.", "search": "The learned potential OrbMol-v2 searched each molecule's shapes, conformers and spins. It sought the path from random guesses with the bonds half made, and by drawing the free molecules together, and followed each saddle down on both sides. Isomers of one complex are taken to interconvert freely.", "structures": "The lowest few forms of each molecule and the lowest path's saddles were relaxed in ωB97X-D3(BJ), in def2-TZVP with def2-SVP on C and H. So were that path's intermediates, and the reactants' complex and the deepest one where the potential binds them by over 34 kJ/mol, in one whole spin. That functional also gave the harmonic vibrations (by finite differences), the dipoles, the Mayer bond orders and the Hirshfeld charges, whose free atoms are spherical, spin-restricted Hartree–Fock ones. A structure that is marked as repeated is ωB97X-V's instead, as are its vibrations.", "energies": "Single points on those structures in def2-TZVPD, with no counterpoise correction. ωB97M-V is the main method, and each molecule has the spin that is lowest in it. Open shells are unrestricted, and so is a singlet saddle, pair's complex or molecule with a partly filled d shell, where ωB97X-D3(BJ) finds that lower. Those states were tested for stability only in that functional, from which the others start. The d⁰ molecules of Cr, Ru and Os were tested too, unless a doubt says otherwise, but are taken as open shells only where all four functionals prefer that by 8 kJ/mol or more, since exact exchange favours it. Other singlet molecules are restricted and untested. r²SCAN has no exact exchange, and usually puts barriers too low. Spin–orbit coupling is left out, but for the levels of free O, OH and halogen atoms, which are from separate first-order PBE0 runs in our DFT code.", "CCSD(T)": "On restricted Hartree–Fock orbitals with a frozen core, in def2-TZVPP, plus MP2's change on going to def2-QZVPP. It isn't extrapolated to a complete basis. Transition metals' outer s and p shells, and the d shells of Ga to Br and In to I, are correlated in these valence bases with no counterpoise correction, which overbinds their saddles and complexes (by up to 26 kJ/mol, or 39%, in a few tests in MP2).", "thermal_terms": "Ideal gases at 1 bar, of rigid rotors with unscaled harmonic vibrations, each in one conformer. The entropy of modes under about 100 cm⁻¹ is damped by Grimme's formula. All the methods share these terms.", "rates": "Transition-state theory from the free reactants over each saddle, with Eckart's tunnelling. That is in series with their meeting, as hard spheres 5 Å across, and with the products' parting, by detailed balance with such a meeting (or for a single product, with its falling apart at kT/h). They're forward rates, in the limit of high pressure, with any complex in a steady state. An error of 10 kJ/mol changes one eightfold at 300 °C. The shared entropies' error can be tenfold too, and isn't in the spread."}, "known_errors": ["Against measurements on small molecules, ωB97M-V missed three of our five marks. Its reaction enthalpies are off by 7 kJ/mol on average (8%) in 27 cases with no transition metal, which passed, and by 20 (24%) in 14 with one, which missed. Its 16 rates of abstraction are off threefold on average, which passed. Its 12 other rates are off twentyfold, and their changes between like cases by 106%, which missed. The worst are its only two of transition metals: Ti(NMe2)4 with NH3 is ten million times too slow, for no known reason, and Fe(CO)4 with H2, which changes spin, 20,000 times too fast. Its 20 activation energies are off by 7 kJ/mol (42%), which missed. In that order CCSD(T), which lacks that Ti case, is off by 6%, 16%, elevenfold, eightfold and 21%. Four more cases have no calculated rate. Nearly all the rates are of silanes and germanes, and none is of Mo, W, Ru, Rh or Ir, nor of an exchange between centres, a silylation, an addition to an oxo or a transfer of O.", "In 47 random cases with a rate, most of them small, a separate search from other random starts gave one over ten times higher in 1 (2%), by 300,000 times, and over ten times lower in 2.", "DFT refines only the potential's lowest saddle for a stage, unless that fails. "], "molecules": {"WOF4": {"spin": "singlet", "reacting_bonds": ["W–F 1.85 Å, order 1.02"], "charges_e": ["W +1.01"], "dipole_D": 0.39, "symmetry_number": 4}, "Al(CH3)2Cl": {"spin": "singlet", "reacting_bonds": ["Al–Cl 2.11 Å, order 1.14"], "charges_e": ["Al +0.58"], "dipole_D": 2.18, "symmetry_number": 2}, "WOClF3": {"spin": "singlet", "reacting_bonds": ["W–Cl 2.27 Å, order 1.13"], "charges_e": ["W +0.92"], "dipole_D": 0.6, "symmetry_number": 1}, "Al(CH3)2F": {"spin": "singlet", "reacting_bonds": ["Al–F 1.67 Å, order 1.06"], "charges_e": ["Al +0.65"], "dipole_D": 1.97, "symmetry_number": 2}}, "reaction_enthalpy_at_298_K_kJ_mol": {"ωB97M-V": 4.5, "PW6B95-D3(BJ)": -1.1, "PBE0-D3(BJ)": 2.3, "r²SCAN-D4": 3.6, "CCSD(T)": -1.2, "range": "5.7 kJ/mol, of values near zero", "signs": "too near zero to tell"}, "of_which_zero_point_kJ_mol": -0.5, "reaction_entropy_at_298_K_J_mol_K": 13.8, "ωB97M-V_reaction_free_energy_at_1_bar_kJ_mol": {"100 °C": -0.6, "200 °C": -1.9, "300 °C": -3.2, "400 °C": -4.6}, "paths": [{"whole_spin": "singlet", "tries": 128, "path": "The lowest that one search found. A lower one may exist.", "another_search": "Those tries were in two searches, and the other's path is 3.2 powers of ten slower at 300 °C in ωB97M-V.", "stages": [{"no_barrier": "On the potential the free reactants can fall together into an intermediate with both the old and the new bonds with no barrier. ωB97X-D3(BJ) single points at 19 places on that approach, from +1 to -135 kJ/mol over those molecules in their lowest spins, show none over 4 kJ/mol, though one between two of them wouldn't show, and that functional and basis tend to bind more than ωB97M-V does."}, {"no_barrier": "On the potential the free products can fall together into an intermediate with both the old and the new bonds with no barrier. ωB97X-D3(BJ) single points at 23 places on that approach, from +1 to -133 kJ/mol over those molecules in their lowest spins, show none over 4 kJ/mol, though one between two of them wouldn't show, and that functional and basis tend to bind more than ωB97M-V does."}]}], "rates": {"caution": "Some of these results are doubtful; see the notes after them.", "no_saddle": "The methods enter only by the reaction's free energy, so their agreement says nothing of the rate's error.", "°C": [100, 200, 300, 400], "log10_rate_constant_cm3_per_molecule_and_s": {"ωB97M-V": [-9.8, -9.7, -9.7, -9.6], "PW6B95-D3(BJ)": [-9.6, -9.6, -9.5, -9.5], "PBE0-D3(BJ)": [-9.7, -9.6, -9.6, -9.6], "r²SCAN-D4": [-9.8, -9.7, -9.6, -9.6], "CCSD(T)": [-9.6, -9.6, -9.5, -9.5], "range": [0.2, 0.1, 0.2, 0.1]}, "ωB97M-V_log10_chance_per_collision": [-0.2, -0.2, -0.2, -0.2], "ωB97M-V_limited_at_300_°C_by": "the reactants' meeting, so this is only a ceiling, and the need to line up can make the real rate far lower", "notes_on_the_results": {"caution": ["The other search's path has a saddle, whose enthalpy in ωB97M-V is -27 kJ/mol over the free reactants, and gives a log10 rate constant of -12.9 at 300 °C. The path here may go through as narrow a pass, whose entropy its ceiling leaves out, so the real rate may be as low as that."]}}, "doubts": ["Some of these results are doubtful; see the notes after them."], "notes_on_the_results": {"doubts": ["The other search's path has a saddle, whose enthalpy in ωB97M-V is -27 kJ/mol over the free reactants, and gives a log10 rate constant of -12.9 at 300 °C. The path here may go through as narrow a pass, whose entropy its ceiling leaves out, so the real rate may be as low as that."]}, "run_times": ["search over shapes, conformers and spins, with the learned potential OrbMol-v2, 4 runs (6 to 10 atoms): 16 to 28 s each on 4 vCPUs (AMD EPYC).", "ωB97X-D3(BJ) relaxations and vibrations, and single points in four functionals, in PySCF, 2 runs (6 atoms): 185 to 248 s each on 8 vCPUs (AMD EPYC).", "ωB97X-D3(BJ) relaxations and vibrations, and single points in four functionals, in PySCF, 2 runs (10 atoms): 127 to 141 s each on 4 vCPUs (AMD EPYC).", "search for a reaction's path, with the learned potential OrbMol-v2, 2 runs (16 atoms): 366 to 422 s each on 16 vCPUs (AMD EPYC).", "ωB97X-D3(BJ) saddle search and vibrations, and single points in four functionals, in PySCF (16 atoms): 832 s on 16 vCPUs (AMD EPYC).", "ωB97X-D3(BJ) single points along a path, in PySCF, 3 runs (16 atoms): 356 to 419 s each on 16 vCPUs (AMD EPYC, Intel Xeon).", "ωB97X-D3(BJ) relaxation of a complex, its vibrations, and single points in four functionals, in PySCF, 6 runs (16 atoms): 1,116 to 1,515 s each on 16 vCPUs (AMD EPYC, Intel Xeon).", "ωB97X-V relaxation of a complex, its vibrations, and single points in four functionals, in PySCF, 4 runs (16 atoms): 1,815 to 2,449 s each on 32 vCPUs (AMD EPYC).", "CCSD(T) in a triple-zeta basis, and MP2 in that and a quadruple-zeta one, in PySCF (16 atoms): 4,423 s on 32 vCPUs (AMD EPYC).", "CCSD(T) in a triple-zeta basis, and MP2 in that and a quadruple-zeta one, in PySCF, 4 runs (6 to 10 atoms): 167 to 803 s each on 8 vCPUs (AMD EPYC, Intel Xeon)."]}